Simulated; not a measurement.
{"series": "Pairs of Al on a site of Hf with a defect between the sites in monoclinic HfO2, at the charge 0", "what_changes": "the partner", "about": "These values are gathered from the members' own records, and the series may have further members that aren't given here. A pair of members is compared in the methods that have both. The methods disagree on it if two put it in opposite orders, each by more than any stated margin, and it's otherwise too close to tell if one is within that margin. Signs are counted likewise. A percentage is null where the mean size is within the margin. Agreement between methods doesn't show that they're right.", "quantities": [{"quantity": "the relaxation volume, in Å³", "methods_and_checks": ["Plane-wave PAW DFT, from supercells' stresses, with each method on its own lattice. Against measurements, and as a share of their mean size, HSE06 missed the volumes of 12 dopants in Si, Ge, GaAs and diamond by 20% on average, the pressure shifts of 16 levels in Si, Ge, GaAs and InP by 19%, and the traceless dipoles of 6 defects in Si and diamond by 26%, with every clear sign right. Most of those levels' shifts are largely the band's own. No other host was checked, and so no oxide or nitride."], "members": [{"member": "an interstitial Cu", "HSE06": 0.8, "DD-r²SCAN": 1.1, "r²SCAN": 1.3}, {"member": "an interstitial H", "HSE06": -2.1, "DD-r²SCAN": -1.4, "r²SCAN": -1.3}, {"member": "an interstitial Li", "HSE06": -3.1, "DD-r²SCAN": -2.5, "r²SCAN": -2.3}], "agreement": {"margin": 0.7, "all methods": {"on_each_member's_sign": {"agree": 3, "disagree": 0}, "on_each_pair's_order": {"agree": 3, "disagree": 0}}, "DD-r²SCAN against HSE06": {"on_each_member's_sign": {"agree": 3, "disagree": 0}, "on_each_pair's_order": {"agree": 3, "disagree": 0}, "mean_difference": 0.533, "mean_absolute_difference_as_percent_of_the_mean_size": 26.7, "mean_absolute_difference_in_changes_between_members_as_percent_of_their_mean_size": 10.3}, "r²SCAN against HSE06": {"on_each_member's_sign": {"agree": 3, "disagree": 0}, "on_each_pair's_order": {"agree": 3, "disagree": 0}, "mean_difference": 0.7, "mean_absolute_difference_as_percent_of_the_mean_size": 35.0, "mean_absolute_difference_in_changes_between_members_as_percent_of_their_mean_size": 7.7}}}]}